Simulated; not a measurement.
{"formula": "Mg4Pt15Al", "space_group": "P4/mmm", "property": "Bader charges", "method": {"name": "r²SCAN, with Bader's analysis of the density", "program": "our DFT code", "known_error": "In our tests on over 100 crystals, our DFT code's and VASP's mean charges of an element differed by 0.01 e in the median, and by about 0.3 e at most, in perchlorates, where our DFT code's match a calculation with all the electrons."}, "notes": ["Sites are numbered by element in the order of the structure's list, and are given only where an element's atoms differ by 0.05 e or more.", "A Bader charge is not an oxidation state: in a salt it's usually smaller, and in an alloy it also counts how the atoms share the space.", "Our own script averages the atoms' charges, and gives any maximum of the density on a bond between two like atoms of a non-metal or metalloid to those atoms.", "Electrons between the atoms, as in an electride, count as an atom's unless the density has a maximum there.", "The values leave out spin–orbit coupling."], "structure": {"cell": {"a": 3.921, "c": 19.593}, "sites": [["Mg", "2g", 0, 0, 0.1988], ["Mg", "2g", 0, 0, 0.3994], ["Pt", "1c", 0.5, 0.5, 0], ["Pt", "2e", 0, 0.5, 0.5], ["Pt", "2h", 0.5, 0.5, 0.1984], ["Pt", "2h", 0.5, 0.5, 0.3996], ["Pt", "4i", 0, 0.5, 0.0973], ["Pt", "4i", 0, 0.5, 0.2992], ["Al", "1a", 0, 0, 0]], "relaxed_in": "r²SCAN", "starting_structure": "a guess, made by putting other elements into another crystal's structure, and relaxing or resizing it with learned potentials"}, "values": {"mean_charges_e": {"Mg": 1.66, "Pt": -0.59, "Al": 2.18}, "charges_of_unlike_sites_e": {"Pt1": -0.65, "Pt2": -0.55, "Pt3": -0.57, "Pt4": -0.56, "Pt5": -0.65, "Pt6": -0.55}, "mean_basin_volumes_Å3": {"Mg": 4.9, "Pt": 18.4, "Al": 5.1}}, "ground_state": {"method": "r²SCAN", "program": "our DFT code", "energy_above_hull_meV_per_atom": 4, "magnetic_order": "none"}, "run_times": {"this_property": ["Our DFT code, r²SCAN single point with Bader charges (20 atoms, 864 k-points): 37 s on 16 vCPUs (Intel Xeon)."]}}